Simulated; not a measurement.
{"title": "Ordered monolayers of R–PO(OH)₂ (R = biphenyl-4-yl) on bare Pt(111)", "method": "Plane-wave PAW DFT in VASP 6.6.1, at 0 K with no vibrations. rev-vdW-DF2 relaxed the structures, and r²SCAN+rVV10, optB88-vdW and BEEF-vdW are single points on those. The three vdW-DFs use VASP's recommended PAW datasets at 500 eV, and r²SCAN+rVV10 harder ones at 600 eV. The single points have real-space projectors, a dipole correction and on a metal a finer mesh of k-points than the relaxations. Smearing is Gaussian, of 0.15 eV on a metal and otherwise 0.03, and energies are extrapolated to none. At each density, rigid molecules with extended chains were packed from random starts, the learned potential PET-MAD-S with D3 relaxed and varied the best of those, and DFT relaxed the lowest few. The free molecule is the lowest of up to four conformers, with its chain extended. A second search on the potential began from the lowest arrangements of the heads and their protons that it had found with ethyl tails.", "known_errors": "This kind of calculation missed our marks against measured monolayers, each of which was compared at its measured density, or else at the one with the lowest energy per molecule. For 33 layers the change of work function was off by 0.5 to 0.6 eV (69 to 87%, by the functional), mostly too negative, which is about as poor as guessing one value. Only 8 of those were measured from a clean face, and there rev-vdW-DF2 was off by 0.4 eV (56%). The tilts of 22 were off by 23° (109%), mostly too large. The thicknesses of 13 were off by 18%, and the densities of 18 by 19%, both mostly too small. The energies are unchecked. A second, harder search of 55 random layers found a packing over 0.1 eV lower for 3 of them, by up to 0.3 eV (16%). It moved their changes of work function, which depend strongly on the packing, by about 0.14 eV (12%) on average, and by up to 1.6 eV. Finer k-points moved 16 layers' energies by at most 0.02 eV (0.3% on average). The layer is a perfect crystal with at most three molecules in its cell, on a flat face. So small a cell can space the heads unevenly, which overstates a layer's crowding. A real layer has disordered chains, domains and pinholes, and may rebuild the face, as thiolates do on Cu, Ag and Au by binding adatoms. The search started from the stated form of the head, with acidic protons free to move, so another form may be lower. No barrier to forming the layer, or to its falling apart, was calculated. The energies leave out the entropy that a gas loses on binding, and any solvent, so they don't by themselves say which density forms. ", "face": {"name": "bare Pt(111)", "made": "The slab was cut from the bulk crystal, with 4 atomic layers. The lowest 2 are held at the bulk's places. It keeps the lattice constants of r²SCAN+rVV10, and was relaxed again in each layer's own cell."}, "molecule": {"formula": "C₁₂H₁₁O₃P", "smiles": "OP(=O)(O)c1ccc(cc1)c1ccccc1", "R": "biphenyl-4-yl"}, "equation": "R–PO(OH)₂ → RPO₃H* + ½ H₂", "notation": "* marks what is on the face, and a negative energy is downhill from the clean face and the gas. A tilt is from the face's normal, and the thickness runs from the clean face's highest atom to each molecule's highest, both other than H, and is averaged over the cell's molecules. The change of work function is that of the vacuum level over the face, against that under the slab.", "layers": [{"molecules_per_nm²": 5.0, "area_per_molecule_Å²": 20.0, "molecules_in_the_cell": 2, "k_points": "5×9", "energy_of_the_equation_per_molecule_eV": {"rev-vdW-DF2": -1.39, "r²SCAN+rVV10": -1.71, "optB88-vdW": -1.82, "BEEF-vdW": -0.48}, "energy_per_area_in_rev-vdW-DF2_eV_per_nm²": -7.0, "change_of_work_function_eV": {"rev-vdW-DF2": -2.75, "r²SCAN+rVV10": -2.71, "optB88-vdW": -2.71, "BEEF-vdW": -2.54}, "work_function_of_the_clean_slab_eV": {"rev-vdW-DF2": 5.97, "r²SCAN+rVV10": 5.83, "optB88-vdW": 5.98, "BEEF-vdW": 5.91}, "tilt_of_each_tail_degrees": [4, 3], "thickness_Å": 11.7, "each_molecule's_bonds_to_the_face_Å": ["O–Pt 2.17, O–Pt 2.24, O–Pt 2.43", "O–Pt 2.23, O–Pt 2.28"], "packings_relaxed_with_the_potential": 236, "DFT's_other_packings_above_it_eV_per_molecule": [0.01, 0.12], "notes_on_the_results": {"doubts": ["One of the face's Pt has moved by 1.2 Å under the layer, and the values include that change of the face."]}}, {"molecules_per_nm²": 4.28, "area_per_molecule_Å²": 23.4, "molecules_in_the_cell": 2, "k_points": "4×9", "energy_of_the_equation_per_molecule_eV": {"rev-vdW-DF2": -1.47, "r²SCAN+rVV10": -1.73, "optB88-vdW": -1.83, "BEEF-vdW": -0.7}, "energy_per_area_in_rev-vdW-DF2_eV_per_nm²": -6.3, "change_of_work_function_eV": {"rev-vdW-DF2": -2.11, "r²SCAN+rVV10": -2.09, "optB88-vdW": -2.05, "BEEF-vdW": -1.92}, "work_function_of_the_clean_slab_eV": {"rev-vdW-DF2": 5.99, "r²SCAN+rVV10": 5.84, "optB88-vdW": 5.99, "BEEF-vdW": 5.92}, "tilt_of_each_tail_degrees": [25, 33], "thickness_Å": 10.8, "each_molecule's_bonds_to_the_face_Å": ["O–Pt 2.12, O–Pt 2.25", "O–Pt 2.14, O–Pt 2.15"], "packings_relaxed_with_the_potential": 236, "DFT's_other_packings_above_it_eV_per_molecule": [0.12, 0.17]}, {"molecules_per_nm²": 3.75, "area_per_molecule_Å²": 26.7, "molecules_in_the_cell": 1, "k_points": "8×9", "energy_of_the_equation_per_molecule_eV": {"rev-vdW-DF2": -1.48, "r²SCAN+rVV10": -1.7, "optB88-vdW": -1.83, "BEEF-vdW": -0.93}, "energy_per_area_in_rev-vdW-DF2_eV_per_nm²": -5.5, "change_of_work_function_eV": {"rev-vdW-DF2": -2.03, "r²SCAN+rVV10": -2.01, "optB88-vdW": -1.98, "BEEF-vdW": -1.83}, "work_function_of_the_clean_slab_eV": {"rev-vdW-DF2": 5.99, "r²SCAN+rVV10": 5.85, "optB88-vdW": 6.0, "BEEF-vdW": 5.92}, "tilt_of_each_tail_degrees": [32], "thickness_Å": 10.5, "each_molecule's_bonds_to_the_face_Å": ["O–Pt 2.13, O–Pt 2.19"], "packings_relaxed_with_the_potential": 237, "DFT's_other_packings_above_it_eV_per_molecule": [0.17, 0.24]}], "between_the_densities": {"molecules_per_nm²_with_the_lowest_energy_per_molecule": {"rev-vdW-DF2": 3.75, "r²SCAN+rVV10": 4.28, "optB88-vdW": 3.75, "BEEF-vdW": 3.75}, "one_density_is_within_0.05_eV_of_the_lowest_in_every_method": true, "energy_of_each_added_molecule_eV": {"from 3.75 to 4.28 per nm²": {"rev-vdW-DF2": -1.4, "r²SCAN+rVV10": -1.9, "optB88-vdW": -1.8, "BEEF-vdW": 0.9}, "from 4.28 to 5.00 per nm²": {"rev-vdW-DF2": -1.0, "r²SCAN+rVV10": -1.6, "optB88-vdW": -1.7, "BEEF-vdW": 0.8}}, "note": "An added molecule's energy is a small difference between two layers, which magnifies their errors several times."}, "structure_of_one_layer": {"molecules_per_nm²": 4.28, "cell_Å": [[-9.715, -2.404, 0.0], [0.0, -4.807, 0.0], [0.0, 0.0, 36.0]], "atoms_Å": ["Pt -2.78 -3.21 1.00 held", "Pt -1.39 -4.01 3.27 held", "Pt -0.03 -0.03 5.56", "Pt -8.44 -3.27 7.90", "Pt 0.00 -3.21 1.00 held", "Pt -8.33 -6.41 3.27 held", "Pt -6.99 -2.41 5.53", "Pt -5.65 -3.27 7.79", "Pt -1.39 -0.80 1.00 held", "Pt 0.00 -1.60 3.27 held", "Pt -8.35 -4.82 5.59", "Pt -7.03 -5.67 7.89", "Pt -6.94 -5.61 1.00 held", "Pt -5.55 -1.60 3.27 held", "Pt -4.19 -2.43 5.51", "Pt -2.91 -3.27 7.88", "Pt -8.33 -3.21 1.00 held", "Pt -6.94 -4.01 3.27 held", "Pt -5.59 -4.83 5.51", "Pt -4.29 -5.66 7.79", "Pt -5.55 -3.21 1.00 held", "Pt -4.16 -4.01 3.27 held", "Pt -2.79 -4.80 5.58", "Pt -1.50 -0.85 7.89", "Pt -4.16 -5.61 1.00 held", "Pt -2.78 -1.60 3.27 held", "Pt -1.42 -2.41 5.54", "Pt -0.11 -3.26 7.81", "O -6.80 -1.07 10.12", "P -7.29 -2.40 10.72", "O -8.48 -3.06 10.01", "O -6.07 -3.42 10.77", "C -7.80 -2.08 12.41", "C -7.19 -1.04 13.12", "C -7.60 -0.73 14.41", "C -8.62 -1.46 15.04", "C -9.20 -2.53 14.34", "C -8.80 -2.84 13.04", "C -9.11 -1.04 16.38", "C -8.29 -0.29 17.24", "C -8.76 0.18 18.46", "C -10.06 -0.10 18.87", "C -10.88 -0.86 18.04", "C -10.42 -1.33 16.82", "H -6.34 -4.38 10.56", "H -6.43 -0.43 12.64", "H -7.15 0.13 14.91", "H -9.97 -3.14 14.81", "H -9.27 -3.67 12.50", "H -7.27 -0.05 16.95", "H -8.10 0.78 19.10", "H -10.44 0.27 19.83", "H -11.91 -1.09 18.35", "H -11.09 -1.90 16.17", "O -1.52 -0.92 10.04", "P -2.03 -2.20 10.73", "O -3.14 -2.95 9.98", "O -0.83 -3.21 11.03", "C -2.65 -1.60 12.29", "C -2.27 -2.11 13.54", "C -2.78 -1.54 14.71", "C -3.67 -0.45 14.68", "C -4.04 0.05 13.41", "C -3.55 -0.52 12.24", "C -4.22 0.15 15.92", "C -5.07 1.27 15.89", "C -5.60 1.82 17.06", "C -5.28 1.27 18.30", "C -4.44 0.16 18.36", "C -3.92 -0.39 17.19", "H -0.99 -4.14 10.71", "H -1.57 -2.94 13.60", "H -2.45 -1.96 15.66", "H -4.71 0.90 13.31", "H -3.84 -0.09 11.27", "H -5.34 1.74 14.94", "H -6.27 2.68 16.99", "H -5.69 1.71 19.22", "H -4.18 -0.29 19.32", "H -3.26 -1.26 17.28"]}, "run_times": ["rev-vdW-DF2 relaxation of a molecule in VASP, with the learned potential PET-MAD-S choosing the steps, 3 runs (27 atoms): 525 to 1,001 s each on 32 vCPUs (AMD EPYC).", "single points of a molecule in VASP, in rev-vdW-DF2, optB88-vdW, BEEF-vdW (27 atoms): 571 s on 32 vCPUs (AMD EPYC).", "single points of a molecule in VASP, in r²SCAN+rVV10 (27 atoms): 366 s on 32 vCPUs (AMD EPYC).", "rev-vdW-DF2 relaxation of a molecule in VASP, with the learned potential PET-MAD-S choosing the steps (2 atoms): 160 s on 8 vCPUs (AMD EPYC).", "single points of a molecule in VASP, in rev-vdW-DF2, optB88-vdW, BEEF-vdW (2 atoms): 206 s on 8 vCPUs (AMD EPYC).", "single points of a molecule in VASP, in r²SCAN+rVV10 (2 atoms): 183 s on 8 vCPUs (AMD EPYC).", "search over packings with the learned potential PET-MAD-S and D3, 12 runs (48 to 80 atoms): 216 to 582 s each on 32 vCPUs (AMD EPYC, Intel Xeon).", "rev-vdW-DF2 relaxation in VASP, with the learned potential PET-MAD-S choosing the steps, 6 runs (76 to 80 atoms): 1,915 to 2,738 s each on 32 vCPUs (AMD EPYC).", "rev-vdW-DF2 relaxation in VASP, with the learned potential PET-MAD-S choosing the steps, 12 runs (16 to 42 atoms): 551 to 3,145 s each on 16 vCPUs (AMD EPYC, Intel Xeon).", "single points in VASP, in rev-vdW-DF2, optB88-vdW, BEEF-vdW, 3 runs (76 to 80 atoms): 2,595 to 3,910 s each on 32 vCPUs (AMD EPYC).", "single points in VASP, in r²SCAN+rVV10, 6 runs (16 to 80 atoms): 1,863 to 6,580 s each on 32 vCPUs (AMD EPYC).", "single points in VASP, in rev-vdW-DF2, with spin, 2 runs (76 to 80 atoms): 1,231 to 1,991 s each on 32 vCPUs (AMD EPYC).", "single points in VASP, in rev-vdW-DF2, optB88-vdW, BEEF-vdW, 5 runs (16 to 42 atoms): 1,754 to 5,466 s each on 16 vCPUs (AMD EPYC, Intel Xeon).", "search over packings with the learned potential PET-MAD-S and D3, 6 runs (28 to 42 atoms): 154 to 568 s each on 16 vCPUs (AMD EPYC).", "single points in VASP, in rev-vdW-DF2, with spin (42 atoms): 963 s on 16 vCPUs (AMD EPYC)."]}